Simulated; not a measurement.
{"material": "P4₂/mnm ZnF₂(100) on P2₁3 FeSi(100)", "family": "junctions of semiconductors and insulators", "design": {"substrate": "FeSi", "film": "ZnF2", "fit": 1}, "method": "One abrupt interface between two stoichiometric slabs in vacuum, at 0 K, with the film strained to the substrate. Indices are on the axes of each space group's standard setting. Each crystal was relaxed beforehand in r²SCAN+rVV10 in VASP. The learned potential PET-MAD ranked its faces and endings, and with D3 chose the arrangement, and but for magnetic metals and some other magnets set the film's thinning and inner displacements and each slab's far face, which DFT holds as they are. r²SCAN+rVV10 in our DFT code (PAW, 480 eV, dipole correction) relaxed up to 6 Å on each side of the interface, and the same atoms of each slab alone, for up to three pairs of endings. The values are those of the pair with the highest work of separation less the cost of its two cuts, which is the potential's less what the bare slabs gain in DFT. Band edges are those of the unstrained bulk crystals in HSE06, plus any spin–orbit shift from r²SCAN in VASP, lined up by the atoms' potentials in each slab's middle, and followed to the interface along any field there.", "check_against_measurements": {"summary": "The valence offsets were compared with published measurements on 103 pairs, whatever face was measured, and the conduction offsets on 40, many of them derived from measured gaps. They were 0.91 and 0.93 eV off (root mean square). Half of the valence offsets were within 0.38 eV, but 19 missed by over 1 eV, and the worst by 3.9 eV. Sorted afterwards, those with a face that is said to be made neutral by a partly filled plane, or with a warning of a field, did no better than predicting no change, and those with a gap of over 6 eV were about 1.2 eV off. The work and the dipole are unchecked. About a fifth of the library was added after this comparison: most of its magnets, ordered alloys and semimetals, every crystal of over 24 atoms, and those with Pr, Nd or a noble gas.", "properties": {"valence offset": {"bar": "missed, with a mean error in a change of 0.92 eV, against a bar of 0.35 and 1.76 for predicting no change", "least_change_taken_as_resolved": "0.95 eV"}, "conduction offset": {"bar": "missed, with a mean error in a change of 0.70 eV, against a bar of 0.35 and 1.42 for predicting no change", "least_change_taken_as_resolved": "0.95 eV"}}}, "warnings": ["FeSi is taken to have no magnetic order, and so has no spin here, whether or not r²SCAN would give it a moment.", "Nothing tests how far the two crystals would react in time, or whether this interface could be grown. Other faces, endings or oxygen contents can give very different values."], "caution": "Some of these results are doubtful; see the notes after them.", "substrate": {"formula": "FeSi", "space_group": "P2_13", "lattice_lengths_A": [4.399, 4.399, 4.399], "face": "(100)", "cells_in_the_ending": 1, "outer_planes_before_relaxing": "FeSi, FeSi at 0.9 Å, FeSi at 2.2 Å", "on_the_relaxed_bare_face": "each element's outermost atom lies at a depth of 0.0 Å for Si and 0.0 Å for Fe", "hse06_gap_eV": 1.46, "r2scan_rvv10_gap_without_spin_orbit_coupling_eV": 0.33, "spin_orbit_coupling_included": false, "bare_ionisation_energy_eV": 5.31, "bare_electron_affinity_eV": 3.86}, "film": {"formula": "ZnF2", "space_group": "P4_2/mnm", "lattice_lengths_A": [4.683, 4.683, 3.132], "face": "(100)", "cells_in_the_ending": 1, "outer_planes_before_relaxing": "F, Zn at 0.9 Å, F at 1.8 Å, F at 2.3 Å", "on_the_relaxed_bare_face": "each element's outermost atom lies at a depth of 0.0 Å for F and 1.0 Å for Zn", "note": "The lattice lengths are the unstrained crystal's, and the bare levels the strained film's.", "hse06_gap_eV": 6.15, "r2scan_rvv10_gap_without_spin_orbit_coupling_eV": 4.2, "spin_orbit_coupling_included": true, "bare_ionisation_energy_eV": 10.46, "bare_electron_affinity_eV": 4.31}, "fit": "4 cells of ZnF₂(100) on 3 of FeSi(100), with [001] along [011], in 58.0 Å² and 228 atoms; the film is strained by −0.4% and −0.7% in the plane and +0.7% along its normal", "values": {"valence_offset_eV": -3.5, "conduction_offset_eV": 1.2, "work_of_separation_J_per_m2": 1.01, "shortest_distance_across_A": 1.7, "interface_dipole_eV": 1.65, "alignment": "straddling (type I), with the lower conduction edge in FeSi and the higher valence edge in FeSi"}, "standard_errors": {}, "definitions": {"valence_offset_eV": "The film's valence edge less the substrate's.", "conduction_offset_eV": "The film's conduction edge less the substrate's.", "work_of_separation_J_per_m2": "The energy to part the interface into two relaxed slabs, with the film still strained.", "shortest_distance_across_A": "The shortest distance between an atom of the substrate and one of the film.", "interface_dipole_eV": "How far joining raises the film's levels against the substrate's, from where a common vacuum level puts them."}, "search": ["the learned potential PET-MAD, with D3's dispersion, relaxed 32 placings, and has a work of separation of 1.09 J/m² for this one", "FeSi ends, before relaxing and in one cell of its face, in FeSi, FeSi at 0.9 Å, FeSi at 2.2 Å", "ZnF₂ ends, before relaxing and in one cell of its face, in F, Zn at 0.9 Å, F at 1.8 Å, F at 2.3 Å"], "other_endings": [], "bonding": "shortest distance across 1.70 Å (F–Si, the film's atom first); contacts within 1.17 times their covalent radii and 0.7 Å of both atoms' shortest: F–Si 3.4 per nm² at 1.70–1.75 Å, F–Fe 5.2 per nm² at 1.94–2.03 Å, Zn–Fe 6.9 per nm² at 2.51–2.94 Å, Zn–Si 1.7 per nm² at 2.64 Å", "structure": {"cell_A": [[4.399, 4.399, 0.0], [-8.797, 4.399, 0.0], [0.0, 0.0, 56.0]], "symbols": "Fe Si Si Fe Fe Si Si Fe Fe Si Si Fe Fe Si Si Fe Fe Si Si Fe Fe Si Si Fe Fe Si Si Fe Fe Si Si Fe Fe Si Si Fe Fe Si Si Fe Fe Si Si Fe Fe Si Si Fe Fe Si Si Fe Fe Si Si Fe Fe Si Si Fe Fe Si Si Fe Fe Si Si Fe Fe Si Si Fe Fe Si Si Fe Fe Si Si Fe Fe Si Si Fe Fe Si Si Fe Fe Si Si Fe Fe Si Si Fe Fe Si Si Fe Fe Si Si Fe Fe Si Si Fe Fe Si Si Fe Fe Si Si Fe Fe Si Si Fe Fe Si Si Fe Fe Si Si Fe Fe Si Si Fe F Zn F F Zn F F Zn F F Zn F F Zn F F Zn F F Zn F F Zn F F Zn F F Zn F F Zn F F Zn F F Zn F F Zn F F Zn F F Zn F F Zn F F Zn F F Zn F F Zn F F Zn F F Zn F F Zn F F Zn F F Zn F F Zn F F Zn F F Zn F F Zn F F Zn F F Zn F F Zn F", "substrate_atoms": 132, "positions_from_the_learned_potential_A": [[-2.71, 7.01, 6.83], [-0.51, 6.18, 6.8], [-2.6, 4.8, 7.46], [-4.86, 3.94, 7.67], [-3.92, 6.09, 8.91], [-1.79, 7.0, 8.94], [-4.0, 8.39, 9.77], [-1.71, 4.89, 9.86], [-2.69, 7.09, 11.06], [-0.41, 6.2, 11.16], [-2.6, 4.8, 11.95], [-4.9, 3.9, 12.05], [-3.9, 6.1, 13.25], [-1.8, 7.0, 13.35], [-4.0, 8.4, 14.15], [-1.7, 4.9, 14.25], [-2.7, 7.09, 15.45], [-0.4, 6.2, 15.55], [-2.6, 4.8, 16.35], [-4.9, 3.9, 16.45], [-3.9, 6.1, 17.65], [-1.8, 7.0, 17.75], [-4.0, 8.4, 18.55], [-1.7, 4.9, 18.64], [-2.7, 7.09, 19.85], [-0.4, 6.2, 19.95], [-2.6, 4.8, 20.75], [-4.9, 3.9, 20.84], [-3.9, 6.1, 22.05], [-1.8, 7.0, 22.15], [-4.0, 8.4, 22.95], [-1.7, 4.9, 23.04], [-2.7, 7.09, 24.25], [-0.4, 6.2, 24.34], [-2.6, 4.8, 25.13], [-4.9, 3.91, 25.23], [-3.9, 6.1, 26.42], [-1.79, 7.0, 26.5], [-4.01, 8.39, 27.33], [-1.7, 4.91, 27.37], [-2.64, 7.08, 28.55], [-0.39, 6.16, 28.85], [-2.74, 4.89, 29.44], [-4.8, 3.92, 29.53], [1.69, 2.61, 6.83], [-4.91, 6.18, 6.8], [-7.0, 4.8, 7.46], [3.94, 3.94, 7.67], [0.48, 1.69, 8.91], [-6.19, 7.0, 8.94], [0.4, 3.99, 9.77], [-6.11, 4.89, 9.86], [1.71, 2.69, 11.06], [-4.81, 6.2, 11.16], [-7.0, 4.8, 11.95], [3.9, 3.9, 12.05], [0.5, 1.7, 13.25], [2.6, 2.6, 13.35], [0.4, 4.0, 14.15], [-6.1, 4.9, 14.25], [1.7, 2.7, 15.45], [-4.8, 6.2, 15.55], [-7.0, 4.8, 16.35], [3.9, 3.9, 16.45], [0.5, 1.7, 17.65], [2.6, 2.6, 17.75], [0.4, 4.0, 18.55], [-6.1, 4.9, 18.64], [1.7, 2.7, 19.85], [-4.8, 6.2, 19.95], [-7.0, 4.8, 20.75], [3.9, 3.9, 20.84], [0.5, 1.7, 22.05], [2.6, 2.6, 22.15], [0.4, 4.0, 22.95], [-6.1, 4.9, 23.04], [1.7, 2.7, 24.25], [-4.8, 6.2, 24.34], [-7.01, 4.81, 25.15], [3.9, 3.9, 25.24], [0.5, 1.71, 26.46], [2.59, 2.62, 26.58], [0.41, 3.98, 27.39], [-6.11, 4.91, 27.42], [1.73, 2.65, 28.74], [-4.73, 6.16, 28.7], [-7.2, 4.85, 29.47], [-4.88, 8.3, 29.52], [-2.71, 2.61, 6.83], [-0.51, 1.78, 6.8], [1.8, 4.8, 7.46], [-0.46, 3.94, 7.67], [0.48, 6.09, 8.91], [-1.79, 2.6, 8.94], [-4.0, 3.99, 9.77], [2.69, 4.89, 9.86], [-2.69, 2.69, 11.06], [-0.41, 1.8, 11.16], [1.8, 4.8, 11.95], [-0.5, 3.9, 12.05], [0.5, 6.1, 13.25], [-1.8, 2.6, 13.35], [-4.0, 4.0, 14.15], [2.7, 4.9, 14.25], [-2.7, 2.7, 15.45], [-0.4, 1.8, 15.55], [1.8, 4.8, 16.35], [-0.5, 3.9, 16.45], [0.5, 6.1, 17.65], [-1.8, 2.6, 17.75], [-4.0, 4.0, 18.55], [2.7, 4.9, 18.64], [-2.7, 2.7, 19.85], [-0.4, 1.8, 19.95], [1.8, 4.8, 20.75], [-0.5, 3.9, 20.84], [0.5, 6.1, 22.05], [-1.8, 2.6, 22.15], [-4.0, 4.0, 22.95], [2.7, 4.9, 23.04], [-2.7, 2.7, 24.25], [-0.4, 1.8, 24.34], [1.79, 4.8, 25.15], [-0.49, 3.9, 25.24], [0.51, 6.09, 26.43], [-1.79, 2.59, 26.53], [-4.0, 3.98, 27.33], [2.68, 4.9, 27.44], [-2.68, 2.68, 28.59], [-0.44, 1.77, 28.87], [1.68, 4.81, 29.62], [-0.62, 3.99, 29.52], [-2.05, 6.91, 49.2], [-3.56, 6.22, 48.22], [-3.21, 8.07, 47.33], [-2.62, 5.28, 46.72], [-0.84, 5.7, 45.83], [-4.58, 7.24, 44.9], [-1.83, 6.69, 44.39], [-3.58, 6.24, 43.46], [-3.11, 7.97, 42.51], [-2.56, 5.22, 42.06], [-0.83, 5.69, 41.1], [-4.6, 7.26, 40.15], [-1.86, 6.71, 39.7], [-3.58, 6.24, 38.75], [-3.11, 7.97, 37.79], [-2.56, 5.22, 37.34], [-0.83, 5.69, 36.39], [-4.58, 7.24, 35.4], [-1.79, 6.65, 34.82], [-3.59, 6.24, 33.95], [-3.09, 8.02, 33.07], [-2.57, 5.21, 32.42], [-0.77, 5.5, 31.63], [-4.43, 7.09, 31.08], [-0.95, 1.41, 49.2], [1.94, 5.12, 48.22], [-2.11, 2.57, 47.33], [2.88, 4.18, 46.72], [-8.53, 4.6, 45.83], [-3.48, 1.74, 44.9], [-0.73, 1.19, 44.39], [1.91, 5.14, 43.46], [-2.01, 2.48, 42.51], [2.94, 4.13, 42.06], [-8.53, 4.59, 41.1], [-3.5, 1.76, 40.15], [-0.76, 1.21, 39.7], [1.91, 5.14, 38.75], [-2.01, 2.48, 37.79], [2.94, 4.13, 37.34], [-8.53, 4.59, 36.39], [0.92, 6.14, 35.51], [-0.68, 1.19, 34.91], [1.91, 5.13, 34.15], [-2.13, 2.52, 33.22], [2.9, 4.06, 32.75], [0.13, 0.26, 31.81], [1.62, 5.55, 31.16], [-4.25, 4.71, 49.2], [-5.76, 4.02, 48.22], [-5.41, 5.87, 47.33], [-4.82, 3.08, 46.72], [-3.04, 3.5, 45.83], [-6.77, 5.04, 44.9], [-4.03, 4.49, 44.39], [-5.78, 4.04, 43.46], [-5.31, 5.77, 42.51], [-4.76, 3.03, 42.06], [-3.03, 3.49, 41.1], [-6.8, 5.06, 40.15], [-4.06, 4.51, 39.7], [-5.78, 4.04, 38.75], [-5.31, 5.77, 37.79], [-4.76, 3.03, 37.34], [-3.03, 3.49, 36.39], [-6.77, 5.03, 35.44], [-3.98, 4.44, 34.83], [-5.76, 4.04, 34.0], [-5.34, 5.76, 33.05], [-4.73, 2.92, 32.29], [-2.9, 3.35, 31.54], [-6.15, 4.67, 30.88], [1.25, 3.61, 49.2], [-0.26, 2.92, 48.22], [0.09, 4.77, 47.33], [0.68, 1.98, 46.72], [-6.34, 6.8, 45.83], [-1.28, 3.94, 44.9], [1.47, 3.39, 44.39], [-0.29, 2.94, 43.46], [0.19, 4.67, 42.51], [0.74, 1.93, 42.06], [-6.33, 6.79, 41.1], [-1.31, 3.96, 40.15], [1.44, 3.41, 39.7], [-0.29, 2.94, 38.75], [0.19, 4.67, 37.79], [0.74, 1.93, 37.34], [-6.33, 6.79, 36.39], [-1.29, 3.95, 35.46], [1.44, 3.36, 34.96], [-0.31, 2.97, 34.03], [0.14, 4.77, 33.23], [0.85, 1.9, 32.6], [2.42, 2.49, 31.54], [-0.76, 3.36, 31.34]], "relaxed_positions_A": [[-2.71, 7.01, 6.83], [-0.51, 6.18, 6.8], [-2.6, 4.8, 7.46], [-4.86, 3.94, 7.67], [-3.92, 6.09, 8.91], [-1.79, 7.0, 8.94], [-4.0, 8.39, 9.77], [-1.71, 4.89, 9.86], [-2.69, 7.09, 11.06], [-0.41, 6.2, 11.16], [-2.6, 4.8, 11.95], [-4.9, 3.9, 12.05], [-3.9, 6.1, 13.25], [-1.8, 7.0, 13.35], [-4.0, 8.4, 14.15], [-1.7, 4.9, 14.25], [-2.7, 7.09, 15.45], [-0.4, 6.2, 15.55], [-2.6, 4.8, 16.35], [-4.9, 3.9, 16.45], [-3.9, 6.1, 17.65], [-1.8, 7.0, 17.75], [-4.0, 8.4, 18.55], [-1.7, 4.9, 18.64], [-2.7, 7.09, 19.85], [-0.4, 6.2, 19.95], [-2.6, 4.8, 20.75], [-4.9, 3.9, 20.84], [-3.9, 6.1, 22.05], [-1.8, 7.0, 22.15], [-4.0, 8.4, 22.95], [-1.7, 4.9, 23.04], [-2.7, 7.09, 24.25], [-0.4, 6.2, 24.34], [-2.59, 4.8, 25.14], [-4.9, 3.9, 25.23], [-3.91, 6.11, 26.41], [-1.79, 6.99, 26.51], [-4.0, 8.39, 27.33], [-1.71, 4.89, 27.38], [-2.65, 7.07, 28.56], [-0.45, 6.15, 28.84], [-2.68, 4.89, 29.47], [-4.79, 3.92, 29.53], [1.69, 2.61, 6.83], [-4.91, 6.18, 6.8], [-7.0, 4.8, 7.46], [3.94, 3.94, 7.67], [0.48, 1.69, 8.91], [-6.19, 7.0, 8.94], [0.4, 3.99, 9.77], [-6.11, 4.89, 9.86], [1.71, 2.69, 11.06], [-4.81, 6.2, 11.16], [-7.0, 4.8, 11.95], [3.9, 3.9, 12.05], [0.5, 1.7, 13.25], [2.6, 2.6, 13.35], [0.4, 4.0, 14.15], [-6.1, 4.9, 14.25], [1.7, 2.7, 15.45], [-4.8, 6.2, 15.55], [-7.0, 4.8, 16.35], [3.9, 3.9, 16.45], [0.5, 1.7, 17.65], [2.6, 2.6, 17.75], [0.4, 4.0, 18.55], [-6.1, 4.9, 18.64], [1.7, 2.7, 19.85], [-4.8, 6.2, 19.95], [-7.0, 4.8, 20.75], [3.9, 3.9, 20.84], [0.5, 1.7, 22.05], [2.6, 2.6, 22.15], [0.4, 4.0, 22.95], [-6.1, 4.9, 23.04], [1.7, 2.7, 24.25], [-4.8, 6.2, 24.34], [-7.0, 4.81, 25.15], [3.89, 3.91, 25.25], [0.5, 1.72, 26.47], [2.6, 2.62, 26.58], [0.4, 3.98, 27.38], [-6.12, 4.9, 27.44], [1.76, 2.66, 28.76], [-4.71, 6.13, 28.67], [-7.19, 4.84, 29.52], [-4.86, 8.26, 29.53], [-2.71, 2.61, 6.83], [-0.51, 1.78, 6.8], [1.8, 4.8, 7.46], [-0.46, 3.94, 7.67], [0.48, 6.09, 8.91], [-1.79, 2.6, 8.94], [-4.0, 3.99, 9.77], [2.69, 4.89, 9.86], [-2.69, 2.69, 11.06], [-0.41, 1.8, 11.16], [1.8, 4.8, 11.95], [-0.5, 3.9, 12.05], [0.5, 6.1, 13.25], [-1.8, 2.6, 13.35], [-4.0, 4.0, 14.15], [2.7, 4.9, 14.25], [-2.7, 2.7, 15.45], [-0.4, 1.8, 15.55], [1.8, 4.8, 16.35], [-0.5, 3.9, 16.45], [0.5, 6.1, 17.65], [-1.8, 2.6, 17.75], [-4.0, 4.0, 18.55], [2.7, 4.9, 18.64], [-2.7, 2.7, 19.85], [-0.4, 1.8, 19.95], [1.8, 4.8, 20.75], [-0.5, 3.9, 20.84], [0.5, 6.1, 22.05], [-1.8, 2.6, 22.15], [-4.0, 4.0, 22.95], [2.7, 4.9, 23.04], [-2.7, 2.7, 24.25], [-0.4, 1.8, 24.34], [1.79, 4.8, 25.16], [-0.49, 3.89, 25.24], [0.5, 6.09, 26.44], [-1.8, 2.6, 26.56], [-3.99, 3.99, 27.3], [2.68, 4.9, 27.49], [-2.78, 2.71, 28.66], [-0.39, 1.77, 28.8], [1.55, 4.85, 29.57], [-0.58, 3.96, 29.55], [-1.99, 6.78, 49.19], [-3.5, 6.08, 48.2], [-3.15, 7.93, 47.32], [-2.56, 5.15, 46.71], [-0.78, 5.56, 45.81], [-4.52, 7.1, 44.89], [-1.77, 6.55, 44.38], [-3.52, 6.1, 43.45], [-3.05, 7.84, 42.5], [-2.5, 5.09, 42.05], [-0.77, 5.55, 41.09], [-4.55, 7.12, 40.14], [-1.8, 6.57, 39.69], [-3.52, 6.1, 38.73], [-3.05, 7.84, 37.78], [-2.5, 5.09, 37.33], [-0.77, 5.55, 36.38], [-4.51, 7.1, 35.44], [-1.73, 6.53, 34.85], [-3.54, 6.08, 33.98], [-3.04, 7.85, 33.07], [-2.49, 5.06, 32.51], [-0.77, 5.44, 31.57], [-4.59, 6.99, 31.05], [-0.89, 1.28, 49.19], [2.0, 4.98, 48.2], [-2.05, 2.43, 47.32], [2.94, 4.05, 46.71], [-8.48, 4.46, 45.81], [-3.42, 1.6, 44.89], [-0.67, 1.06, 44.38], [1.97, 5.0, 43.45], [-1.95, 2.34, 42.5], [3.0, 3.99, 42.05], [-8.47, 4.45, 41.09], [-3.45, 1.62, 40.14], [-0.7, 1.07, 39.69], [1.97, 5.0, 38.73], [-1.95, 2.34, 37.78], [3.0, 3.99, 37.33], [-8.47, 4.45, 36.38], [0.99, 5.98, 35.53], [-0.61, 1.05, 34.9], [1.96, 5.01, 34.12], [-2.09, 2.41, 33.27], [2.91, 3.92, 32.73], [0.2, 0.1, 31.86], [1.86, 5.5, 31.11], [-4.19, 4.58, 49.19], [-5.7, 3.88, 48.2], [-5.35, 5.73, 47.32], [-4.76, 2.95, 46.71], [-2.98, 3.36, 45.81], [-6.72, 4.9, 44.89], [-3.97, 4.35, 44.38], [-5.72, 3.9, 43.45], [-5.25, 5.64, 42.5], [-4.7, 2.89, 42.05], [-2.97, 3.35, 41.09], [-6.74, 4.92, 40.14], [-4.0, 4.37, 39.69], [-5.72, 3.9, 38.73], [-5.25, 5.64, 37.78], [-4.7, 2.89, 37.33], [-2.97, 3.35, 36.38], [-6.7, 4.88, 35.46], [-3.92, 4.29, 34.91], [-5.69, 3.9, 33.99], [-5.24, 5.59, 33.14], [-4.67, 2.81, 32.31], [-2.83, 3.26, 31.55], [-6.12, 4.64, 30.88], [1.31, 3.48, 49.19], [-0.2, 2.78, 48.2], [0.15, 4.63, 47.32], [0.74, 1.85, 46.71], [-6.28, 6.66, 45.81], [-1.22, 3.8, 44.89], [1.52, 3.25, 44.38], [-0.23, 2.8, 43.45], [0.25, 4.54, 42.5], [0.8, 1.79, 42.05], [-6.27, 6.65, 41.09], [-1.25, 3.82, 40.14], [1.5, 3.27, 39.69], [-0.23, 2.8, 38.73], [0.25, 4.54, 37.78], [0.8, 1.79, 37.33], [-6.27, 6.65, 36.38], [-1.21, 3.81, 35.47], [1.48, 3.25, 34.99], [-0.25, 2.85, 33.99], [0.21, 4.64, 33.16], [0.93, 1.78, 32.62], [2.16, 2.65, 31.3], [-0.73, 3.16, 31.32]], "largest_force_eV_per_A": 0.011}, "notes_on_the_results": {"warnings": ["Alone, the slab of FeSi has states deep in its gap, as a face that isn't fully reconstructed does. Its bare levels, the dipole and the work may therefore be far from a real surface's, and so may the line-up where the crystals hardly bond.", "The joined cell has next to no gap in r²SCAN, so the offsets depend on how the states there are filled.", "The crystals have begun to react or mix, and the values include that. These atoms have lost at least half of their shortest bonds to their own crystal, and are bonded to the other: 2 F of ZnF₂ (from Zn to Si)."]}, "run_times": ["structure search with the learned potential PET-MAD and D3 (228 atoms): 568 s on 16 vCPUs (AMD EPYC).", "r²SCAN+rVV10 potentials and edges of a bulk crystal in our DFT code, 2 runs (6 to 8 atoms): 5 to 6 s each on 16 vCPUs (AMD EPYC).", "HSE06 band edges of a bulk crystal in our DFT code, 2 runs (6 to 8 atoms): 7 to 10 s each on 16 vCPUs (AMD EPYC).", "r²SCAN+rVV10 relaxation of a slab in our DFT code, 4 runs (96 to 228 atoms): 102 to 3,487 s each on 16 vCPUs (AMD EPYC, Intel Xeon).", "r²SCAN+rVV10 single point of a slab in our DFT code, 3 runs (96 to 228 atoms): 38 to 462 s each on 16 vCPUs (AMD EPYC)."]}